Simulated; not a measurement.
{"film": "amorphous Ga–Zn oxide (Ga:Zn = 1:1)", "defect": "one Cl in place of an O", "series": "Cl atoms in place of O in amorphous Ga–Zn oxide (Ga:Zn = 1:1), from site to site", "method": "Plane-wave PAW DFT in our DFT code, at the one k-point (¼, ¼, ¼) and at the film's own fixed lattice. r²SCAN found the structures, with the middle of a smooth cutoff at 330 eV in the searches and then at 540 eV. HSE06, DD-PBE0 and HISS are single points at those structures, at 510 eV. DD-PBE0 has 1/ε∞ = 0.306 of exact exchange, by the film's calculated ε∞, and HISS is a double range-separated hybrid. An even number of electrons was relaxed without spin, and then tested for a lower magnetic state in r²SCAN, but not in the hybrids. \"HSE06, relaxed\" is no single point, but has each structure converged again in HSE06. At each charge DFT relaxed starting structures about the site. Where a first round of those gave a form of the wanted sort, with an even number of electrons, a learned potential proposed more. The lowest form of that sort was taken, which needn't be the lowest in the cell. Where hops were searched, it then settled, step by step, into any lower minimum that it reaches with its charge kept, either over less than 0.2 eV or, if that minimum is no hop away, by a way no higher than its lowest hop. The film wasn't annealed about it. At +1 it's the ion Cl⁻ at the chosen O's site, or within 2.5 Å of it. At −1, r²SCAN searched for a form that traps two further electrons on metals, of which one lies within 4.2 Å of that site or of the ion. Where there is none, or the level (+1/−1) lies over the conduction edge, it's a shallow donor as far as this search shows, and any such trap is at most metastable. Its starts had the ion at or beside its site, so that form and level are for an ion that has had no time to diffuse away. Parting into a neutral vacancy and a distant ion is often lower, and is estimated apart, where both were calculated. That adds the vacancy's formation energy to that of the added ion that is its cell's lowest in r²SCAN, with no interaction or barrier. Charge 0 wasn't searched, since all three traps of one electron that we tested gave it to the band in a larger cell. A hop moves the defect by over 1.5 Å, or changes which anions are bonded to each other. It keeps its charge all the way, and in r²SCAN has a barrier back of at least 0.15 eV. Ways on which the charge leaves for a band weren't aimed at, and don't count. A move of under 2.5 Å counts only if the ion both loses a metal and gains one. Changing places with an O was hardly searched. A hop may only cross the void that it's in, and leaving that can take several times as much, so the lowest doesn't show how mobile it is. Its hops were aimed at places between the film's atoms. Most leave its own site vacant, though an O may move in. Those by way of a second vacancy, which may be far lower, weren't searched. A hop's barrier is r²SCAN's highest saddle over the start, with no zero-point energy or correction for images. Where it has several, those within 0.1 eV of that one were tested too, and some lower ones, as where its prefactor is large. Its rate adds the waiting time over any of them that lengthens the wait by a quarter or more in some method. An untested one may still be the slowest. A rate is along that one way, and counts no time in any minimum but the start. A hop's end may fall further. A single hop may be undone, so these aren't the activation energies of diffusion. Climbing-image nudged elastic bands (NEBs) ran towards the likeliest neighbouring minima. A saddle was sought at each hump, and any that converged was relaxed down both sides, until saddles, or NEBs with no hump, joined the two ends, or a few rounds had run. The lowest hops found are given, with each sort of end in turn. Rates are from harmonic transition-state theory with quantum modes and no thermal expansion, times Skodje and Truhlar's tunnelling factor for a parabolic barrier. A prefactor is one saddle's rate divided by exp(−barrier/kT), so it includes the zero-point energy, which the barrier leaves out. Every method's rate has r²SCAN's prefactor, in which any other mode within 15 cm⁻¹ of zero counts as 15. The modes are the whole cell's, at the lower cutoff. Structures and charges are r²SCAN's. A way that was still unjoined after a few rounds of NEBs was dropped, unless those put it under every joined hop, in which case more were run. In, Ga and Zn count as bonded to O, F or N within 2.65, 2.35 and 2.5 Å, and to Cl within 0.35 more. Two anions are bonded within 2.1 Å, or 2.3 with Cl. A metal's count of O leaves out an added O₂. Its bond to O is broken or made if it passes that length by 0.15 Å on both sides.", "film's_making": "The film is modelled by 8 cubic, periodic and stoichiometric cells of 162 atoms, with no surface and no hydrogen of their own. A learned potential cooled each from a melt, at 10 K/ps from 1,900 to 700 K, at no pressure. r²SCAN relaxed the cells to zero pressure, though a cube keeps a shear stress of about 1 GPa, and aged them: it put a vacancy (neutral, and +2) or a proton at each O, or a hydride beside each metal atom, relaxed, undid that and relaxed again, and kept any form that was over 0.04 eV lower with no O–O or metal–metal bond. A wider search can still find lower ones. A sputtered or ALD film isn't made so, and its structure may differ.", "known_errors": "At 14 sites of seven such defects in two compositions, r²SCAN's search was repeated with about twice the starts and paths. Two, of F and Cl in an O's place, found lower starts and hadn't ended. Of the others' 14 lowest barriers, eight stayed within 0.05 eV, and six fell, by 3 to 23%, so a lower hop is often missed. Converged again in cells four times as large, in r²SCAN at the lower cutoff, 13 barriers moved by 0.06 eV (root mean square; 4% of their mean), and one of them by about 20%. Another, which moves 26 atoms, didn't converge there. At the same structures, 94 r²SCAN barriers, none of them O₂'s, differed in VASP by 0.05 eV (root mean square; 4% of their mean), and the oxide ion's by 9%. Against the RPA at the same structures, 131 barriers of F, Cl, N₂ and the oxide ion differed by 8% in r²SCAN, 4% in HSE06, 5% in DD-PBE0 and 14% in HISS (root mean squares, over their mean of 1.3 eV). These defects' prefactors weren't tested, and nor was the harmonic approximation.", "lab_check": "We know of no measured barrier or rate that is surely this defect's, so these values are unchecked.", "cell": {"atoms": "Ga36 Zn36 O90", "side_Å": 12.61, "film's_density_g/cm³": 5.17}, "site": "cell 1, site 138 (Ga2Zn2), an O that was chosen at random, apart from its cell's others", "charges": [{"charge": "+1", "start": {"it_is": "a chloride ion", "its_anions": [{"atom": "Cl", "its_metals_(and_how_many_O_each_has)": "Zn at 2.46 Å (3 O), Ga at 2.54 Å (3 O), Zn at 2.58 Å (3 O), Zn at 2.81 Å (4 O)", "Bader_charge_e": -0.65}]}, "search": "36 relaxations at neighbouring places, 16 NEBs and 13 saddles, some of which may be the same", "hops": [{"hop": "Cl moves to another place", "its_move_Å": 2.86, "its_metals": {"kept": "Ga", "lost": "Zn3", "gained": "Ga"}, "from_its_site_at_the_start_and_the_end_Å": [0.5, 2.4], "an_O_ends_within_1_Å_of_where_it_was": false, "saddles_on_the_way": 2, "at_the_highest": "a rearrangement on the way", "film's_change": {"furthest_move": "Cl by 2.86 Å", "move_over_0.5_Å": "1 Cl, 6 O, 6 Zn and 1 Ga", "bonds_broken": "1 Ga–O and 5 Zn–O", "bonds_made": "8 Zn–O"}, "saddle": {"its_unstable_mode_moves_most": "Zn", "its_anions": [{"atom": "Cl", "its_metals_(and_how_many_O_each_has)": "Ga at 2.29 Å (3 O), Ga at 2.52 Å (4 O)", "Bader_charge_e": -0.65}], "moving_O's_metals": "Ga at 1.90 Å (4 O), Zn at 1.98 Å (4 O), Ga at 2.18 Å (5 O), Zn at 2.42 Å (4 O)", "atoms_within_3.5_Å_of_the_moving_O_xyz": "O 0.00 0.00 0.00; Ga -0.02 0.14 -1.89; Zn -0.72 -1.69 0.73; Ga -1.48 1.59 0.22; Zn 2.18 0.92 0.49; O -1.06 1.70 -1.61; O -1.19 1.48 2.22; O 1.96 0.63 2.31; O -2.43 -1.14 1.67; O 1.50 0.64 -2.82; Ga 0.38 0.94 3.09; O 2.06 2.47 -0.60; O -0.67 -1.22 -2.96; O 0.51 -2.62 2.08; O -0.80 -3.34 -0.38", "imaginary_wavenumber_cm⁻¹": 79}, "end": {"it_is": "a chloride ion", "its_anions": [{"atom": "Cl", "its_metals_(and_how_many_O_each_has)": "Ga at 2.31 Å (3 O), Ga at 2.45 Å (4 O)", "Bader_charge_e": -0.65}]}, "end_over_the_start_eV": {"r²SCAN": 1.91, "HSE06": 1.98, "DD-PBE0": 2.01, "HISS": 2.06, "HSE06, relaxed": 1.97}, "barrier_eV": {"r²SCAN": 2.11, "HSE06": 2.23, "DD-PBE0": 2.3, "HISS": 2.45, "HSE06, relaxed": 2.24}, "barrier's_range_across_methods": {"eV": 0.33, "percent_of_their_mean": 15}, "zero-point_change_eV": -0.06, "rates": {"100 °C": {"prefactor_THz": 89.0, "log10_of_the_rate_per_second": {"r²SCAN": -14.6, "HSE06": -16.2, "DD-PBE0": -17.1, "HISS": -19.1, "HSE06, relaxed": -16.2}, "range_in_decades": 4.5}, "250 °C": {"prefactor_THz": 70.0, "log10_of_the_rate_per_second": {"r²SCAN": -6.5, "HSE06": -7.7, "DD-PBE0": -8.3, "HISS": -9.7, "HSE06, relaxed": -7.7}, "range_in_decades": 3.2}, "400 °C": {"prefactor_THz": 64.0, "log10_of_the_rate_per_second": {"r²SCAN": -2.0, "HSE06": -2.9, "DD-PBE0": -3.4, "HISS": -4.5, "HSE06, relaxed": -2.9}, "range_in_decades": 2.5}}, "notes": ["Much of the cell rearranges on the way, so its barrier and prefactor may depend strongly on the cell's size."]}], "barriers_of_the_other_hops_that_were_found,_in_r²SCAN_at_the_lower_cutoff_eV": [2.38, 2.5]}], "note_on_the_runs": "A run of rough relaxations has up to four, with the time of all and the steps of the longest.", "run_times": ["rough r²SCAN relaxations of a search, in our DFT code, 9 runs (162 atoms): 725 to 3,056 s each on 4 vCPUs (AMD EPYC, Intel Xeon).", "rough r²SCAN bands, with their saddles and descents, in our DFT code, 16 runs (162 atoms): 193 to 4,412 s each on 4 vCPUs (AMD EPYC, Intel Xeon).", "r²SCAN saddle search and single point, in our DFT code (162 atoms): 205 s on 8 vCPUs (AMD EPYC).", "single points in HSE06, DD-PBE0, HISS, with the search for lower states, in our DFT code, 2 runs (162 atoms): 45 to 84 s each on one H100.", "HSE06 saddle search and single point, in our DFT code (162 atoms): 41 s on one H100.", "r²SCAN relaxation and single point, in our DFT code (162 atoms): 135 s on 8 vCPUs (AMD EPYC).", "HSE06 relaxation and single point, in our DFT code (162 atoms): 21 s on one H100.", "the whole cell's rough r²SCAN force constants, by finite differences, in our DFT code, 2 runs (162 atoms): 163 to 226 s each on one H100."]}